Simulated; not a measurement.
{"series": "Wet etching by OH⁻, with 6 further water molecules: Si(OSiH₃)–OSiH₃, with OH or F on the centre", "what_changes": "the number of F groups on the centre", "about": "These values are gathered from the members' own records, and the series may have further members that aren't given here. A pair of members is compared in the methods that have both. The methods disagree on it if two put it in opposite orders, each by more than any stated margin, and it's otherwise too close to tell if one is within that margin. Signs are counted likewise. A percentage is null where the mean size is within the margin. Agreement between methods doesn't show that they're right.", "quantities": [{"quantity": "the free-energy barrier at 25 °C, in kJ/mol, as the largest rise from the separate reactants, their complex or an intermediate", "methods_and_checks": ["Each cluster is a free molecule, whose name gives the bond that breaks after a dash, or as atoms 1 and 2 of its SMILES, and one step's rate isn't a film's etch rate. The functionals' values are def2-TZVPD single points by PySCF 2.15.1, in SMD water unless another continuum is named, on B3LYP-D4's structures, which a learned potential proposed, and with B3LYP-D4's vibrations. Any CCSD(T) is Psi4 1.11's DLPNO, with MP2's correction to the basis limit and ωB97M-V's solvation. The separate reactants are the cluster alone, and the etchant with its waters, each at 1 mol/L but for water, which is pure. Every method's barrier is along the path whose top is the lowest found by ωB97M-V, though it may start from a minimum beside that path, and every method's highest free energy is on that same path, which needn't be the lowest by the other methods. These calculations missed their check against measurements. ωB97M-V's barriers are 13 kJ/mol (17%) off on average for molecules in water, and order 49 of 53 clearly different pairs rightly, but its differences are about as far off as the measured ones are large. Against films' etch rates it's 27 kJ/mol (30%) off for Si, Ge and their compounds, and 44 (54%) too low for metals' oxides. It orders only 24 of 35 clear pairs of films rightly, and wrongly makes nitride faster than silica in dilute HF, and Ge slower than Si in H₂O₂.", "Water's own path also runs in such a bath, so a barrier above water's doesn't mean that this etchant slows the step."], "members": [{"member": "Si(OSiH₃)(OH)₂–OSiH₃", "note": "Associative.", "ωB97M-V": 65.9, "PBE0-D3(BJ)": 71.5, "r²SCAN-D4": 66.9, "LC-ωPBE-D3(BJ)": 68.4, "ωB97M-V in C-PCM": 63.1}, {"member": "Si(OSiH₃)F₂–OSiH₃", "note": "Associative.", "ωB97M-V": 68.2, "PBE0-D3(BJ)": 66.2, "r²SCAN-D4": 56.8, "LC-ωPBE-D3(BJ)": 64.0, "ωB97M-V in C-PCM": 70.2}], "agreement": {"margin": 4.0, "all methods": {"on_each_member's_sign": {"agree": 2, "disagree": 0}, "on_each_pair's_order": {"agree": 0, "disagree": 1}}, "PBE0-D3(BJ) against ωB97M-V": {"on_each_member's_sign": {"agree": 2, "disagree": 0}, "on_each_pair's_order": {"agree": 0, "disagree": 0, "too_close_to_tell": 1}, "mean_difference": 1.8, "mean_absolute_difference_as_percent_of_the_mean_size": 5.7, "mean_absolute_difference_in_changes_between_members_as_percent_of_their_mean_size": null}, "r²SCAN-D4 against ωB97M-V": {"on_each_member's_sign": {"agree": 2, "disagree": 0}, "on_each_pair's_order": {"agree": 0, "disagree": 0, "too_close_to_tell": 1}, "mean_difference": -5.2, "mean_absolute_difference_as_percent_of_the_mean_size": 9.2, "mean_absolute_difference_in_changes_between_members_as_percent_of_their_mean_size": null}, "LC-ωPBE-D3(BJ) against ωB97M-V": {"on_each_member's_sign": {"agree": 2, "disagree": 0}, "on_each_pair's_order": {"agree": 0, "disagree": 0, "too_close_to_tell": 1}, "mean_difference": -0.85, "mean_absolute_difference_as_percent_of_the_mean_size": 5.0, "mean_absolute_difference_in_changes_between_members_as_percent_of_their_mean_size": null}, "ωB97M-V in C-PCM against ωB97M-V": {"on_each_member's_sign": {"agree": 2, "disagree": 0}, "on_each_pair's_order": {"agree": 0, "disagree": 0, "too_close_to_tell": 1}, "mean_difference": -0.4, "mean_absolute_difference_as_percent_of_the_mean_size": 3.6, "mean_absolute_difference_in_changes_between_members_as_percent_of_their_mean_size": null}}}, {"quantity": "the path's highest free energy above the separate reactants at 25 °C, in kJ/mol", "methods_and_checks": ["Each cluster is a free molecule, whose name gives the bond that breaks after a dash, or as atoms 1 and 2 of its SMILES, and one step's rate isn't a film's etch rate. The functionals' values are def2-TZVPD single points by PySCF 2.15.1, in SMD water unless another continuum is named, on B3LYP-D4's structures, which a learned potential proposed, and with B3LYP-D4's vibrations. Any CCSD(T) is Psi4 1.11's DLPNO, with MP2's correction to the basis limit and ωB97M-V's solvation. The separate reactants are the cluster alone, and the etchant with its waters, each at 1 mol/L but for water, which is pure. Every method's barrier is along the path whose top is the lowest found by ωB97M-V, though it may start from a minimum beside that path, and every method's highest free energy is on that same path, which needn't be the lowest by the other methods. These calculations missed their check against measurements. ωB97M-V's barriers are 13 kJ/mol (17%) off on average for molecules in water, and order 49 of 53 clearly different pairs rightly, but its differences are about as far off as the measured ones are large. Against films' etch rates it's 27 kJ/mol (30%) off for Si, Ge and their compounds, and 44 (54%) too low for metals' oxides. It orders only 24 of 35 clear pairs of films rightly, and wrongly makes nitride faster than silica in dilute HF, and Ge slower than Si in H₂O₂.", "Water's own path also runs in such a bath, so a barrier above water's doesn't mean that this etchant slows the step."], "members": [{"member": "Si(OSiH₃)(OH)₂–OSiH₃", "ωB97M-V": 47.5, "PBE0-D3(BJ)": 49.5, "r²SCAN-D4": 42.5, "LC-ωPBE-D3(BJ)": 56.4, "ωB97M-V in C-PCM": 41.0}, {"member": "Si(OSiH₃)F₂–OSiH₃", "ωB97M-V": 44.9, "PBE0-D3(BJ)": 49.4, "r²SCAN-D4": 41.5, "LC-ωPBE-D3(BJ)": 52.1, "ωB97M-V in C-PCM": 42.1}], "agreement": {"margin": 4.0, "all methods": {"on_each_member's_sign": {"agree": 2, "disagree": 0}, "on_each_pair's_order": {"agree": 0, "disagree": 0, "too_close_to_tell": 1}}, "PBE0-D3(BJ) against ωB97M-V": {"on_each_member's_sign": {"agree": 2, "disagree": 0}, "on_each_pair's_order": {"agree": 0, "disagree": 0, "too_close_to_tell": 1}, "mean_difference": 3.25, "mean_absolute_difference_as_percent_of_the_mean_size": 7.0, "mean_absolute_difference_in_changes_between_members_as_percent_of_their_mean_size": null}, "r²SCAN-D4 against ωB97M-V": {"on_each_member's_sign": {"agree": 2, "disagree": 0}, "on_each_pair's_order": {"agree": 0, "disagree": 0, "too_close_to_tell": 1}, "mean_difference": -4.2, "mean_absolute_difference_as_percent_of_the_mean_size": 9.1, "mean_absolute_difference_in_changes_between_members_as_percent_of_their_mean_size": null}, "LC-ωPBE-D3(BJ) against ωB97M-V": {"on_each_member's_sign": {"agree": 2, "disagree": 0}, "on_each_pair's_order": {"agree": 0, "disagree": 0, "too_close_to_tell": 1}, "mean_difference": 8.05, "mean_absolute_difference_as_percent_of_the_mean_size": 17.4, "mean_absolute_difference_in_changes_between_members_as_percent_of_their_mean_size": null}, "ωB97M-V in C-PCM against ωB97M-V": {"on_each_member's_sign": {"agree": 2, "disagree": 0}, "on_each_pair's_order": {"agree": 0, "disagree": 0, "too_close_to_tell": 1}, "mean_difference": -4.65, "mean_absolute_difference_as_percent_of_the_mean_size": 10.1, "mean_absolute_difference_in_changes_between_members_as_percent_of_their_mean_size": null}}}]}